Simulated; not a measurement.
{"property": "nucleation of a metal on a surface: a small cluster, flat against heaped", "metal": "Re", "atoms": 5, "substrate": "bare cubic TaN(100), distorted", "series": ["Re clusters on bare cubic TaN(100), distorted, by the number of atoms", "Clusters of 5 atoms on bare cubic TaN(100), distorted, by the metal", "Clusters of 5 Re atoms, by the substrate"], "slab": "The slab was cut from the bulk crystal, with 3 atomic layers. The lowest is held at the bulk's places. Its cell has 96 atoms. Real cubic TaN has vacancies. This perfect, thin slab distorts, which in r²SCAN+rVV10 lifts one top N in four and lowers the energy by about 0.17 eV for each top Ta. That pattern is this cell's, not a measured one, and another functional or an adsorbate can change it. ", "method": "Plane-wave PAW DFT, with a dipole correction, a 3×3 k-mesh and 0.15 eV of Gaussian smearing, from which the energies are extrapolated to none. PBEsol (cutoff 510 eV) chose the structures. r²SCAN+rVV10 (510 eV) and RPBE (510 eV) relaxed those again wherever they give a value, with no wider search. All are on r²SCAN+rVV10's lattice. In the DFT code each final energy had a search for lower electronic states with collinear spins, which doesn't try every magnetic order. There is no spin–orbit, zero-point or thermal term, and no vibrations were calculated. The free atom is in each method's lowest state, which needn't be the real atom's.", "search": "The learned potentials PET-MAD-S v1.6.0 and PET-OMat-S v1.0.0 (with D3) and a third one relaxed 510 random, grown and altered starts, and any that split or came within 4.3 Å of its periodic image was dropped. PBEsol at 450 eV on a 2×2 k-mesh shifted off Γ began to relax 28 of their low structures, and went on with 7, of which 3 had the full settings. A potential also chose some of the relaxations' steps, but every structure here ends on DFT's own forces (at most 0.06 eV/Å, or 0.08 in the other relaxed methods).", "definitions": "A cluster is heaped if an atom sits on top of others, or stands over 1.2 Å above one and clearly further from the slab, so an upright one counts. Any other is called flat, and can be tilted, puckered or even three-dimensional. Either may be a saddle. One under which a bond of the slab has parted counts apart, as reacted. Reactions, alloying and defects weren't searched for. But for their difference, the energies are of the lower of flat and heaped, and a positive binding is a gain.", "known_errors": "This method missed our own marks against measurements. In r²SCAN+rVV10, dimers' binding on metals had a median error of 47% (0.09 eV; always guessing the measured median gives 34%), too strong in 6 of 14, with the right sign in 10 of 11 changes over 0.1 eV. Lone atoms' binding, nearly all on metals, had a median error of 26% (0.53 eV; always guessing the measured median gives 15%), too strong in 21 of 26, with the right sign in 48 of 62 changes over 0.1 eV. Whether the flat cluster of six is the lower gave the observed wetting in 50 of 59 pairs, and wrongly said 'wets' in 9 and 'does not wet' in 0, while guessing that metals alone are wetted gets 50. No nitride, silica or passivated face was among these. A search of twice the effort from another seed, on 25 random pairs of this sort, ended over 0.1 eV lower for 8 of 129 structures and as much higher for 1 (by at most 1.2 eV, or 11% of that one's binding against free atoms). It found 6 forms that the first hadn't, and missed 3. With a denser mesh (and a metal one layer thicker) or a wider sheet, the binding per atom of 12 clusters of four against free atoms moved by at most 0.09 eV (2%). Heaped less flat moved by at most 0.11 eV (10% of its mean size), but for one case whose new search missed the lowest heap, by 2.0 eV.", "doubts": ["Some of these results are doubtful; see the notes after them."], "note": "Its flat form's atoms differ in height by 1.1 Å, so that form isn't a level layer.", "energies_eV": {"heaped less flat, for the whole cluster (positive if flat is lower)": {"PBEsol": -0.99, "r²SCAN+rVV10": -0.88, "RPBE": -0.87}, "binding per atom, against lone adatoms": {"PBEsol": 1.78, "r²SCAN+rVV10": 1.67, "RPBE": 1.64}, "binding of the last atom, against a lone adatom": {"PBEsol": 2.88, "r²SCAN+rVV10": 2.92, "RPBE": 3.0}, "energy per atom over the bulk metal": {"PBEsol": 2.02, "r²SCAN+rVV10": 2.04, "RPBE": 1.9}, "binding per atom, against free atoms": {"PBEsol": 6.77, "r²SCAN+rVV10": 5.92, "RPBE": 5.15}, "binding against two clusters, of 3 and 2 atoms": {"PBEsol": 3.73, "r²SCAN+rVV10": 3.71, "RPBE": 3.79}}, "agreement_on_the_sign": {"heaped less flat, for the whole cluster (positive if flat is lower)": "all 3 methods agree", "binding per atom, against lone adatoms": "all 3 methods agree"}, "reacted_over_the_lowest_intact_in_PBEsol_eV": -0.78, "structures_in_PBEsol": {"surface_cell_ang": [[12.41, 0.0], [0.0, 12.41]], "flat": {"shape": "three-dimensional", "raised_atoms": 0, "distances_between_neighbours_ang": [2.42, 2.42, 2.44, 2.45, 2.47, 2.71], "each_atom's_nearest_in_the_slab_ang": ["N 2.01", "Ta 2.46", "N 2.01", "N 1.99", "N 1.99"], "heights_over_the_clean_slab's_highest_atom_but_H_ang": [1.56, 2.63, 1.56, 1.54, 1.55], "largest_move_of_a_slab_atom_but_H_ang": 0.7, "bader_charge_e": -0.47, "atoms'_Hirshfeld_moments_muB": [0.0, 0.0, 0.0, 0.0, 0.0], "moment_of_the_cell_muB": 0.0, "work_function_eV": 4.18, "binding_within_the_cluster_lifted_off_and_frozen_eV": 17.75, "binding_of_that_frozen_cluster_to_the_slab_eV": 15.11, "distance_to_its_periodic_image_ang": 8.4, "atoms_from_its_middle_ang": ["Re 1.35 0.64 -0.21", "Re 0.00 2.33 0.86", "Re -1.36 0.64 -0.21", "Re 1.24 -1.81 -0.23", "Re -1.24 -1.80 -0.22"], "nearest_slab_atoms_ang": ["N 1.57 -2.22 -2.14", "N -1.58 -2.20 -2.14", "N -1.42 1.13 -2.15", "N 1.42 1.13 -2.15", "Ta 0.00 2.82 -1.55", "Ta 0.00 -0.56 -2.22", "Ta 3.22 -0.59 -2.05", "Ta -3.23 -0.59 -2.05", "Ta -0.02 -3.91 -2.03", "Ta -3.19 2.34 -2.05", "Ta 3.19 2.35 -2.05", "Ta -3.14 -3.77 -2.09", "Ta 3.18 -3.77 -2.09"]}, "heaped": {"shape": "three-dimensional", "raised_atoms": 1, "distances_between_neighbours_ang": [2.47, 2.48, 2.48, 2.48, 2.55, 2.56, 2.57, 2.57], "each_atom's_nearest_in_the_slab_ang": ["N 2.08", "N 2.04", "Ta 3.67", "N 2.04", "N 2.08"], "heights_over_the_clean_slab's_highest_atom_but_H_ang": [1.6, 1.58, 3.28, 1.58, 1.6], "largest_move_of_a_slab_atom_but_H_ang": 0.44, "bader_charge_e": -0.46, "atoms'_Hirshfeld_moments_muB": [0.0, 0.0, 0.0, 0.0, 0.0], "moment_of_the_cell_muB": 0.0, "work_function_eV": 4.02, "binding_within_the_cluster_lifted_off_and_frozen_eV": 19.45, "binding_of_that_frozen_cluster_to_the_slab_eV": 14.41, "distance_to_its_periodic_image_ang": 9.8, "atoms_from_its_middle_ang": ["Re 1.27 1.29 -0.33", "Re -1.28 -1.28 -0.35", "Re 0.00 -0.02 1.35", "Re 1.28 -1.27 -0.35", "Re -1.28 1.28 -0.33"], "nearest_slab_atoms_ang": ["N -1.50 -1.48 -2.37", "N 1.51 -1.51 -2.37", "N -1.64 1.63 -2.34", "N 1.66 1.64 -2.34", "Ta 0.01 0.14 -2.31", "Ta 0.00 3.17 -2.11", "Ta -0.02 -3.15 -2.15", "Ta -3.18 0.01 -2.14", "Ta 3.19 0.00 -2.15", "Ta -3.06 -3.00 -2.18", "Ta 3.12 -2.98 -2.19", "Ta -3.11 3.18 -2.24", "Ta 3.15 3.20 -2.24"]}, "reacted": {"shape": "three-dimensional", "distances_between_neighbours_ang": [2.43, 2.49, 2.49, 2.5, 2.53, 2.55, 2.57, 2.57], "each_atom's_nearest_in_the_slab_ang": ["N 1.91", "N 2.02", "N 2.05", "Ta 3.67", "N 2.07"], "heights_over_the_clean_slab's_highest_atom_but_H_ang": [1.59, 1.56, 1.57, 3.28, 1.6], "slab_bonds_parted": {"N–Ta": 3}, "largest_move_of_a_slab_atom_but_H_ang": 1.87, "bader_charge_e": -0.27, "atoms'_Hirshfeld_moments_muB": [0.0, 0.0, 0.0, 0.0, 0.0], "moment_of_the_cell_muB": 0.0, "work_function_eV": 3.95, "distance_to_its_periodic_image_ang": 9.8, "atoms_from_its_middle_ang": ["Re -1.28 1.27 -0.33", "Re 1.29 1.30 -0.36", "Re 1.24 -1.25 -0.35", "Re 0.03 -0.02 1.36", "Re -1.28 -1.31 -0.32"], "nearest_slab_atoms_ang": ["N -3.08 1.81 -0.71", "N 1.42 1.59 -2.36", "N 1.46 -1.54 -2.37", "N -1.75 -1.46 -2.33", "Ta -0.18 0.07 -2.31", "Ta -0.16 -3.10 -2.13", "Ta -3.29 0.22 -2.03", "Ta 3.08 0.05 -2.18", "Ta -0.10 3.19 -2.23", "Ta 2.98 3.13 -2.18", "Ta 3.04 -3.08 -2.21", "Ta -3.17 -3.05 -2.20", "Ta -3.16 3.17 -2.13"]}}, "lone_adatom": {"binding_against_the_free_atom_eV": {"PBEsol": 4.99, "r²SCAN+rVV10": 4.25, "RPBE": 3.51}, "in_PBEsol": {"each_atom's_nearest_in_the_slab_ang": ["N 1.94"], "heights_over_the_clean_slab's_highest_atom_but_H_ang": [1.4], "largest_move_of_a_slab_atom_but_H_ang": 0.48, "bader_charge_e": -0.36, "atoms'_Hirshfeld_moments_muB": [0.0], "moment_of_the_cell_muB": 0.0, "work_function_eV": 3.44}}, "free_atom's_unpaired_electrons": {"PBEsol": 5.0, "r²SCAN+rVV10": 5.0, "RPBE": 5.0}, "bulk_metal_cohesive_energy_eV": {"PBEsol": 8.79, "r²SCAN+rVV10": 7.96, "RPBE": 7.05}, "clean_slab_in_PBEsol": {"work_function_eV": 3.39}, "other_runs": "Those of the lone adatom, the clean slab and the other references are in this pair's record of two atoms, and each smaller cluster's in its own.", "notes_on_the_results": {"doubts": ["With 1, 2, 3, 4 and 5 Re a reacted structure lies lower in PBEsol, so the intact ones that the energies use are only metastable.", "The program questioned the state or energy of the flat cluster of 4 in r²SCAN+rVV10 (unconfirmed_state), the flat cluster in r²SCAN+rVV10 (unconfirmed_state) and the heaped cluster in r²SCAN+rVV10 (unconfirmed_state).", "The clean slab is magnetic in r²SCAN+rVV10, which may be an artefact, and the energies there include whatever of that magnetism the metal quenches."]}, "run_times": ["relaxations with a learned potential, and not DFT, 5 runs (101 atoms): 1 to 31 s each on one shared H100.", "search for a cluster's structures on the learned potential PET-MAD-S v1.6.0 (101 atoms): 1,082 s on 8 vCPUs (AMD EPYC).", "search for a cluster's structures on the learned potential PET-OMat-S v1.0.0 (101 atoms): 588 s on 8 vCPUs (AMD EPYC).", "PBEsol points of a first look at a cluster, in the DFT code, 9 runs (101 atoms): 236 to 1,351 s each on 16 vCPUs (AMD EPYC, AMD EPYC 9755, Intel Xeon, Intel Xeon 6975P-C, Intel Xeon Platinum 8488C).", "PBEsol points of a first look at a cluster (first steps chosen on PET-OMat-S v1.0.0, corrected to them), in the DFT code, 13 runs (101 atoms): 301 to 694 s each on 16 vCPUs (AMD EPYC, AMD EPYC 9755, Intel Xeon, Intel Xeon 6975P-C, Intel Xeon Platinum 8488C).", "PBEsol points of a first look at a cluster (first steps chosen on PET-MAD-S v1.6.0, corrected to them), in the DFT code, 6 runs (101 atoms): 250 to 1,082 s each on 16 vCPUs (AMD EPYC, AMD EPYC 9755, Intel Xeon, Intel Xeon 6975P-C).", "PBEsol points that relax a cluster (first steps chosen on PET-MAD-S v1.6.0, corrected to them), in the DFT code, 2 runs (101 atoms): 434 to 698 s each on 8 vCPUs (AMD EPYC, Intel Xeon).", "PBEsol points that relax a cluster (first steps chosen on PET-OMat-S v1.0.0, corrected to them), in the DFT code, 4 runs (101 atoms): 340 to 530 s each on 8 vCPUs (AMD EPYC, Intel Xeon).", "PBEsol points that relax a cluster, with the search for lower states, in the DFT code (101 atoms): 791 s on 32 vCPUs (Intel Xeon).", "PBEsol points that relax a cluster, with the search for lower states (first steps chosen on PET-OMat-S v1.0.0, corrected to them), in the DFT code, 2 runs (101 atoms): 533 to 608 s each on 32 vCPUs (AMD EPYC).", "r²SCAN+rVV10 points that relax a cluster, with the search for lower states, in the DFT code (101 atoms): 6,124 s on 32 vCPUs (AMD EPYC).", "RPBE points that relax a cluster, with the search for lower states, in the DFT code (101 atoms): 1,703 s on 32 vCPUs (AMD EPYC).", "PBEsol single points of a cluster lifted off its slab, with the search for lower states, in the DFT code, 2 runs (5 atoms): 162 to 276 s each on 8 vCPUs (Intel Xeon).", "r²SCAN+rVV10 points that relax a cluster, with the search for lower states (first steps chosen on PET-OMat-S v1.0.0, corrected to them), in the DFT code (101 atoms): 3,757 s on 32 vCPUs (Intel Xeon).", "RPBE points that relax a cluster, with the search for lower states (first steps chosen on PET-OMat-S v1.0.0, corrected to them), in the DFT code (101 atoms): 2,754 s on 32 vCPUs (AMD EPYC)."]}